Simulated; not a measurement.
{"formula": "LaIrPdSb2", "space_group": "P4/nmm", "property": "plasma frequency and Fermi velocity", "method": {"name": "r²SCAN", "program": "The DFT code and BoltzTraP2 26.3.1", "known_error": "In our tests on 28 metals, its plasma frequencies missed the measured ones by 13% in the median and were mostly too high, most of all in the magnets Fe and FeSn, at 1.7 and 2.6 times the measured."}, "notes": ["BoltzTraP2 interpolated the bands from 1470 irreducible k-points. The sums over the Fermi surface are at 300 K, without spin–orbit coupling. The plasma frequency is Drude's, unscreened. All electrons are taken to have one mean free path λ, which isn't calculated. Correlations that make electrons heavier are left out."], "structure": {"origin_choice": 2, "cell": {"a": 4.64, "c": 10.415}, "sites": [["La", "2c", 0.25, 0.25, 0.2478], ["Ir", "2c", 0.25, 0.25, 0.6159], ["Pd", "2a", 0.75, 0.25, 0], ["Sb", "2b", 0.75, 0.25, 0.5], ["Sb", "2c", 0.25, 0.25, 0.8657]], "relaxed_in": "r²SCAN", "starting_structure": "a guess, made by putting other elements into a known structure and scaling its cell"}, "values": {"plasma_frequency_eV": 4.32, "rms_fermi_velocity_1e5_m_per_s": 6.36, "resistivity_times_mean_free_path_1e-16_ohm_m2": 17.5, "lowest_plasma_frequency_eV": 2.86, "highest_plasma_frequency_eV": 4.88, "resistivity_times_mean_free_path_along_best_axis_1e-16_ohm_m2": 13.8, "resistivity_times_mean_free_path_along_worst_axis_1e-16_ohm_m2": 37.7}, "ground_state": {"method": "r²SCAN", "program": "dft", "energy_above_hull_meV_per_atom": 0, "magnetic_order": "none"}, "notes_on_the_results": {"notes": ["The plasma frequency is 4.88 eV in the ab plane and 2.86 along c, with a root mean square of 4.32. On their own k-mesh, these sums have 0.40 states per eV and atom at the Fermi level.", "The resistivity times λ is 13.8 × 10⁻¹⁶ Ω m² in the ab plane and 37.7 along c, with a harmonic mean of 17.5."]}, "run_times": {"this_property": ["r²SCAN single point with band energies (10 atoms, 196 k-points, bands at 40 k-points): 17 s on 4 vCPUs (AMD EPYC).", "r²SCAN single point with band energies, 9 runs (10 atoms, 196 k-points): from 10 s (bands at 105 k-points) to 29 s (bands at 320 k-points) on 16 vCPUs (AMD EPYC), summing to 3.4 min.", "BoltzTraP2, band interpolation and Boltzmann transport, 5 runs (10 atoms, 5 bands): from 4 s (40 irreducible k-points) to 16 s (1,470 irreducible k-points) on 4 vCPUs (AMD EPYC), summing to 34 s.", "Together these used 57 vCPU-minutes."]}}